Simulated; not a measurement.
{"material": "P4/mmm BaNb₇O₉(001) on R-3m AgInO₂(01-12)", "family": "metals on semiconductors and insulators", "design": {"substrate": "AgInO2", "film": "BaNb7O9", "fit": 1}, "method": "One abrupt interface between two stoichiometric slabs in vacuum, at 0 K, with the film strained to the substrate. Indices are on the axes of each space group's standard setting. Each crystal was relaxed beforehand in r²SCAN+rVV10 in VASP. The learned potential PET-MAD ranked its faces and endings, and with D3 chose the arrangement, and but for magnetic metals and some other magnets set the film's thinning and inner displacements and each slab's far face, which DFT holds as they are. r²SCAN+rVV10 in our DFT code (PAW, 480 eV, dipole correction) relaxed up to 6 Å on each side of the interface, and the same atoms of each slab alone, for up to three pairs of endings. The values are those of the pair with the highest work of separation less the cost of its two cuts, which is the potential's less what the bare slabs gain in DFT. Band edges are those of the unstrained bulk crystals in HSE06, plus any spin–orbit shift from r²SCAN in VASP, lined up by the atoms' potentials in each slab's middle, and followed to the interface along any field there.", "check_against_measurements": {"summary": "The barriers were compared with published measurements on 249 pairs, whatever face was measured and with a pair's two barriers related by its measured gap, and were 0.45 eV off for electrons and 0.53 for holes (root mean square), with the largest misses on wide gaps. Their differences between two substrates under one metal beat predicting none, though for electrons only narrowly without the gaps of over 5 eV, but those between two metals on one substrate didn't: they were 0.44 eV off against 0.38, though 70% of those measured at 0.2 eV or more had the right sign. The works were compared with those of 62 pairs, mostly from liquid drops on ceramics or glass and then raised by 28% (the median by which the solid metals' calculated surface energies exceed their liquids' measured surface tensions), and were 0.76 J/m² too high on average, most of all on nitrides, SiC and diamond, and their differences were worse than predicting none (1.04 against 0.54 J/m²). The dipole is unchecked. Where two metals' barriers were calculated to differ by 0.65 eV or more, the measured difference was typically a third of that, so a ranking of metals is the calculation's, and may not hold in real contacts. The 25 electron barriers that were calculated at 0.6 eV or less, with 1.5 eV or more for holes, were 0.5 eV too low on average. About a fifth of the library was added after this comparison: most of its magnets, ordered alloys and semimetals, every crystal of over 24 atoms, and those with Pr, Nd or a noble gas. Eleven electron barriers with those metals, seven of them Cr's, were then 0.77 eV off, or 0.43 without Cr on BN, which was 2.2 eV too low. Three more were stopped unfinished.", "properties": {"electron barrier": {"bar": "missed, with an error in a change of substrate of 0.63 eV, against a bar of 0.40 and 1.31 for predicting no change", "least_change_taken_as_resolved": "0.65 eV"}, "hole barrier": {"bar": "missed, with an error in a change of substrate of 0.80 eV, against a bar of 0.40 and 1.71 for predicting no change", "least_change_taken_as_resolved": "0.8 eV"}}, "failed": {"a barrier's change between two metals on one substrate": "an error of 0.44 eV, against a bar of 0.40 and 0.38 for predicting no change", "work of separation": "an error in a change of 1.04 J/m², against a bar of 0.45 and 0.54 for predicting no change"}}, "known_limit": "Against measurements of liquid metals on crystals with a gap, this method's works of separation did worse than predicting no change. They are those of ideal, clean faces, and can be many times the measured ones, above all on diamond, SiC and nitrides. Our DFT code often warns that a k-mesh, which is shifted off Γ, lacks the crystal's symmetry. For 107 bulk crystals with that warning, the HSE06 gaps were within 0.1 eV of VASP's. Its effect on the slabs is untested.", "warnings": ["Nothing tests how far the two crystals would react in time, or whether this interface could be grown. Other faces, endings or oxygen contents can give very different values."], "caution": "Some of these results are doubtful; see the notes after them.", "substrate": {"formula": "AgInO2", "space_group": "R-3m", "lattice_lengths_A": [3.275, 3.275, 18.912], "face": "(01-12)", "cells_in_the_ending": 1, "outer_planes_before_relaxing": "O, AgIn at 0.6 Å, O at 1.2 Å, O at 2.7 Å", "on_the_relaxed_bare_face": "each element's outermost atom lies at a depth of 0.0 Å for O, 0.6 Å for In and 0.7 Å for Ag", "hse06_gap_eV": 1.62, "r2scan_rvv10_gap_without_spin_orbit_coupling_eV": 0.7, "spin_orbit_coupling_included": true, "bare_ionisation_energy_eV": 6.28, "bare_electron_affinity_eV": 4.66}, "film": {"formula": "BaNb7O9", "space_group": "P4/mmm", "lattice_lengths_A": [4.191, 4.191, 12.408], "face": "(001)", "cells_in_the_ending": 1, "outer_planes_before_relaxing": "NbO₂, Nb₂O at 2.1 Å", "on_the_relaxed_bare_face": "each element's outermost atom lies at a depth of 0.0 Å for O, 0.1 Å for Nb and 10.3 Å for Ba", "note": "The lattice lengths are the unstrained crystal's, and the bare levels the strained film's.", "bare_work_function_eV": 2.94}, "fit": "5 cells of BaNb₇O₉(001) on 4 of AgInO₂(01-12), with [2-10] along [4-1-3-1], in 86.2 Å² and 229 atoms; the film is strained by −0.7% and −1.1% in the plane and +0.6% along its normal", "values": {"electron_barrier_eV": -0.14, "hole_barrier_eV": 1.76, "work_of_separation_J_per_m2": 1.05, "shortest_distance_across_A": 2.11, "interface_dipole_eV": -1.58}, "standard_errors": {"electron_barrier_eV": 0.2, "hole_barrier_eV": 0.2, "interface_dipole_eV": 0.2}, "definitions": {"electron_barrier_eV": "The substrate's conduction edge less the Fermi level.", "hole_barrier_eV": "The Fermi level less the substrate's valence edge.", "work_of_separation_J_per_m2": "The energy to part the interface into two relaxed slabs, with the film still strained.", "shortest_distance_across_A": "The shortest distance between an atom of the substrate and one of the film.", "interface_dipole_eV": "How far joining raises the film's levels against the substrate's, from where a common vacuum level puts them.", "standard_errors": "Rough allowances for tied endings, a field in a slab, charge in r²SCAN's bands or a semimetal's gap on the k-mesh. They aren't statistical, and leave out the method's own error."}, "search": ["the learned potential PET-MAD, with D3's dispersion, relaxed 32 placings of 2 pairs of endings, and has a work of separation of 1.11 J/m² for this one", "AgInO₂ ends, before relaxing and in one cell of its face, in O, AgIn at 0.6 Å, O at 1.2 Å, O at 2.7 Å", "BaNb₇O₉ ends, before relaxing and in one cell of its face, in NbO₂, Nb₂O at 2.1 Å"], "other_endings": ["in the same DFT with BaNb₇O₉ ending in BaO, NbO₂ at 2.0 Å, which ranks 0.06 J/m² behind: electron barrier −0.35 eV, hole barrier 1.97 eV, dipole −3.19 eV and work of separation 1.00 J/m², with a bare work function of 1.12 eV for BaNb₇O₉ and Ba–O nearest across (its joined cell's furthest atom, of O, moved 0.88 Å; less sure, for charge in r²SCAN's own bands and a negative barrier)"], "bonding": "shortest distance across 2.11 Å (Nb–O, the film's atom first); contacts within 1.17 times their covalent radii and 0.7 Å of both atoms' shortest: Nb–O 3.5 per nm² at 2.11–2.36 Å, Nb–Ag 2.3 per nm² at 3.20–3.35 Å, Nb–In 1.2 per nm² at 3.20 Å", "structure": {"cell_A": [[6.551, 6.582, 0.0], [-6.551, 6.582, 0.0], [0.0, 0.0, 50.4]], "symbols": "O Ag In O O Ag In O O Ag In O O Ag In O O Ag In O O Ag In O O Ag In O O Ag In O O Ag In O O Ag In O O Ag In O O Ag In O O Ag In O O Ag In O O Ag In O O Ag In O O Ag In O O Ag In O O Ag In O O Ag In O O Ag In O O Ag In O O Ag In O O Ag In O O Ag In O O Ag In O O Ag In O O Ag In O O Ag In O O Ag In O O Ag In O O Ag In O O Ag In O O Ag In O O Ag In O O Ag In O Ba O O O Nb Nb Nb O Nb O O O Nb Nb Nb O O Ba O O O Nb Nb Nb O Nb O O O Nb Nb Nb O O Ba O O O Nb Nb Nb O Nb O O O Nb Nb Nb O O Ba O O O Nb Nb Nb O Nb O O O Nb Nb Nb O O Ba O O O Nb Nb Nb O Nb O O O Nb Nb Nb O O", "substrate_atoms": 144, "positions_from_the_learned_potential_A": [[-3.28, 8.63, 7.48], [-3.27, 6.66, 8.17], [-1.64, 9.75, 8.12], [3.28, 4.59, 8.58], [-1.64, 9.46, 10.25], [-1.64, 7.47, 10.84], [3.28, 4.2, 10.75], [4.91, 5.47, 11.37], [3.28, 3.68, 12.88], [-3.28, 8.27, 13.48], [4.91, 4.98, 13.48], [3.28, 6.29, 14.07], [-1.64, 11.08, 15.6], [-1.64, 9.09, 16.19], [3.28, 5.8, 16.19], [-1.64, 7.1, 16.79], [3.28, 5.31, 18.32], [3.28, 3.32, 18.91], [-1.64, 6.61, 18.91], [-3.28, 7.92, 19.51], [4.91, 6.12, 21.03], [-1.64, 10.72, 21.63], [-3.28, 7.43, 21.63], [-1.64, 8.73, 22.22], [-3.28, 6.94, 23.75], [3.28, 4.95, 24.35], [-1.64, 8.24, 24.35], [-3.28, 9.55, 24.94], [-1.67, 7.77, 26.48], [4.92, 5.76, 27.06], [-3.29, 9.07, 27.07], [-1.65, 10.35, 27.68], [-3.32, 8.64, 29.29], [-3.39, 6.59, 29.66], [-1.63, 9.88, 29.75], [3.26, 4.55, 30.45], [-0.0, 2.05, 7.48], [0.0, 0.08, 8.17], [1.64, 3.17, 8.12], [-0.0, 4.59, 8.58], [1.64, 2.88, 10.25], [-4.91, 7.47, 10.84], [0.0, 4.2, 10.75], [1.64, 5.47, 11.37], [0.0, 3.68, 12.88], [0.0, 1.69, 13.48], [1.64, 4.98, 13.48], [-0.0, 6.29, 14.07], [1.64, 4.49, 15.6], [1.64, 2.51, 16.19], [0.0, 5.8, 16.19], [-4.91, 7.1, 16.79], [0.0, 5.31, 18.32], [-0.0, 3.32, 18.91], [-4.91, 6.61, 18.91], [0.0, 1.33, 19.51], [1.64, 6.12, 21.03], [1.64, 4.14, 21.63], [0.0, 0.85, 21.63], [1.64, 2.15, 22.22], [0.0, 0.36, 23.75], [-0.0, 4.95, 24.35], [1.64, 1.66, 24.35], [0.0, 2.96, 24.94], [-4.91, 7.78, 26.5], [1.64, 5.74, 27.03], [0.0, 2.45, 27.08], [1.62, 3.77, 27.71], [-0.03, 2.01, 29.33], [0.08, 13.04, 29.82], [1.56, 3.38, 29.81], [-0.07, 4.69, 30.38], [-0.0, 8.63, 7.48], [0.0, 6.66, 8.17], [1.64, 9.75, 8.12], [-0.0, 11.18, 8.58], [1.64, 9.46, 10.25], [1.64, 7.47, 10.84], [0.0, 10.78, 10.75], [-4.91, 5.47, 11.37], [-0.0, 10.26, 12.88], [-0.0, 8.27, 13.48], [-4.91, 4.98, 13.48], [-0.0, 12.87, 14.07], [1.64, 11.08, 15.6], [1.64, 9.09, 16.19], [-0.0, 12.38, 16.19], [1.64, 7.1, 16.79], [-0.0, 11.89, 18.32], [-0.0, 9.9, 18.91], [1.64, 6.61, 18.91], [0.0, 7.92, 19.51], [-4.91, 6.12, 21.03], [1.64, 10.72, 21.63], [-0.0, 7.43, 21.63], [1.64, 8.73, 22.22], [-0.0, 6.94, 23.75], [-0.0, 11.53, 24.35], [1.64, 8.24, 24.35], [-0.0, 9.55, 24.94], [1.64, 7.74, 26.47], [-4.91, 5.77, 27.0], [-0.01, 9.04, 27.02], [1.64, 10.34, 27.54], [0.02, 8.59, 29.14], [0.03, 6.56, 29.49], [1.7, 9.93, 29.6], [0.06, 10.9, 30.49], [3.27, 8.63, 7.48], [3.28, 6.66, 8.17], [-1.64, 3.17, 8.12], [-3.28, 4.59, 8.58], [-1.64, 2.88, 10.25], [4.92, 7.47, 10.84], [-3.28, 4.2, 10.75], [-1.64, 5.47, 11.37], [-3.28, 3.68, 12.88], [3.28, 8.27, 13.48], [-1.64, 4.98, 13.48], [-3.28, 6.29, 14.07], [-1.64, 4.49, 15.6], [-1.64, 2.51, 16.19], [-3.28, 5.8, 16.19], [4.91, 7.1, 16.79], [-3.28, 5.31, 18.32], [-3.28, 3.32, 18.91], [4.91, 6.61, 18.91], [3.28, 7.92, 19.51], [-1.64, 6.12, 21.03], [-1.64, 4.14, 21.63], [3.28, 7.43, 21.63], [-1.64, 2.15, 22.22], [3.28, 6.94, 23.75], [-3.28, 4.95, 24.35], [-1.64, 1.66, 24.35], [3.28, 9.55, 24.94], [4.93, 7.74, 26.48], [-1.64, 5.75, 26.97], [3.29, 9.02, 27.02], [-1.62, 3.76, 27.59], [3.31, 8.57, 29.21], [3.3, 6.49, 29.54], [-1.65, 3.46, 29.7], [-3.31, 4.61, 30.18], [5.79, 5.91, 42.83], [0.55, 9.85, 42.92], [1.21, 11.83, 40.97], [-1.41, 10.51, 40.97], [0.55, 9.86, 40.86], [1.21, 11.82, 38.86], [-1.41, 10.51, 38.86], [5.79, 5.91, 38.76], [0.55, 9.84, 36.74], [1.21, 11.83, 36.74], [-1.42, 10.5, 36.73], [5.79, 5.91, 34.71], [1.21, 11.83, 34.57], [-1.35, 10.49, 34.58], [0.51, 9.96, 32.55], [1.25, 11.86, 32.57], [-1.47, 10.45, 32.55], [-3.38, 4.59, 42.83], [4.48, 8.54, 42.92], [-1.41, 3.93, 40.97], [2.52, 9.2, 40.97], [4.48, 8.54, 40.86], [-1.41, 3.93, 38.86], [2.52, 9.19, 38.86], [-3.38, 4.59, 38.76], [4.48, 8.54, 36.74], [-1.42, 3.93, 36.72], [2.52, 9.19, 36.71], [-3.37, 4.59, 34.67], [-1.41, 3.93, 34.52], [2.52, 9.19, 34.52], [4.44, 8.49, 32.6], [-1.44, 3.89, 32.5], [2.49, 9.19, 32.47], [-2.07, 8.54, 42.83], [-0.76, 5.9, 42.92], [-0.1, 7.88, 40.97], [-2.72, 6.56, 40.97], [-0.76, 5.91, 40.86], [-0.1, 7.87, 38.86], [-2.72, 6.56, 38.86], [-2.07, 8.54, 38.76], [-0.76, 5.91, 36.73], [-0.11, 7.88, 36.71], [-2.72, 6.57, 36.71], [-2.07, 8.53, 34.66], [-0.11, 7.86, 34.48], [-2.7, 6.56, 34.49], [-0.69, 5.82, 32.46], [-0.11, 7.89, 32.47], [-2.69, 6.57, 32.48], [1.86, 7.23, 42.83], [3.17, 4.59, 42.92], [3.83, 6.56, 40.97], [1.21, 5.25, 40.97], [3.17, 4.59, 40.86], [3.83, 6.56, 38.86], [1.21, 5.25, 38.86], [1.86, 7.22, 38.76], [3.17, 4.58, 36.82], [3.82, 6.56, 36.73], [1.21, 5.24, 36.73], [1.86, 7.23, 34.68], [3.84, 6.61, 34.57], [1.14, 5.27, 34.56], [3.18, 4.61, 32.56], [3.85, 6.55, 32.51], [1.27, 5.3, 32.53], [0.55, 3.28, 42.83], [-4.69, 7.22, 42.92], [2.52, 2.62, 40.97], [-0.1, 1.3, 40.97], [-4.69, 7.22, 40.86], [2.52, 2.61, 38.86], [-0.1, 1.3, 38.86], [0.55, 3.27, 38.76], [-4.68, 7.23, 36.74], [2.52, 2.62, 36.71], [-0.1, 1.3, 36.72], [0.55, 3.27, 34.68], [2.49, 2.55, 34.52], [-0.1, 1.29, 34.52], [-4.67, 7.23, 32.56], [2.47, 2.64, 32.44], [-0.11, 1.29, 32.49]], "relaxed_positions_A": [[-3.28, 8.63, 7.48], [-3.27, 6.66, 8.17], [-1.64, 9.75, 8.12], [3.28, 4.59, 8.58], [-1.64, 9.46, 10.25], [-1.64, 7.47, 10.84], [3.28, 4.2, 10.75], [4.91, 5.47, 11.37], [3.28, 3.68, 12.88], [-3.28, 8.27, 13.48], [4.91, 4.98, 13.48], [3.28, 6.29, 14.07], [-1.64, 11.08, 15.6], [-1.64, 9.09, 16.19], [3.28, 5.8, 16.19], [-1.64, 7.1, 16.79], [3.28, 5.31, 18.32], [3.28, 3.32, 18.91], [-1.64, 6.61, 18.91], [-3.28, 7.92, 19.51], [4.91, 6.12, 21.03], [-1.64, 10.72, 21.63], [-3.28, 7.43, 21.63], [-1.64, 8.73, 22.22], [-3.28, 6.94, 23.75], [3.28, 4.95, 24.35], [-1.64, 8.24, 24.35], [-3.28, 9.55, 24.94], [-1.67, 7.75, 26.47], [4.93, 5.75, 27.07], [-3.29, 9.06, 27.08], [-1.65, 10.35, 27.69], [-3.31, 8.6, 29.28], [-3.41, 6.55, 29.68], [-1.63, 9.84, 29.76], [3.26, 4.5, 30.49], [-0.0, 2.05, 7.48], [0.0, 0.08, 8.17], [1.64, 3.17, 8.12], [0.0, 4.59, 8.58], [1.64, 2.88, 10.25], [-4.91, 7.47, 10.84], [0.0, 4.2, 10.75], [1.64, 5.47, 11.37], [0.0, 3.68, 12.88], [0.0, 1.69, 13.48], [1.64, 4.98, 13.48], [0.0, 6.29, 14.07], [1.64, 4.49, 15.6], [1.64, 2.51, 16.19], [0.0, 5.8, 16.19], [-4.91, 7.1, 16.79], [0.0, 5.31, 18.32], [0.0, 3.32, 18.91], [-4.91, 6.61, 18.91], [0.0, 1.33, 19.51], [1.64, 6.12, 21.03], [1.64, 4.14, 21.63], [0.0, 0.85, 21.63], [1.64, 2.15, 22.22], [0.0, 0.36, 23.75], [0.0, 4.95, 24.35], [1.64, 1.66, 24.35], [0.0, 2.96, 24.94], [-4.91, 7.77, 26.48], [1.64, 5.74, 27.02], [0.0, 2.45, 27.09], [1.63, 3.78, 27.71], [0.0, 1.98, 29.31], [0.09, 13.0, 29.86], [1.56, 3.36, 29.82], [-0.09, 4.68, 30.45], [-0.0, 8.63, 7.48], [0.0, 6.66, 8.17], [1.64, 9.75, 8.12], [0.0, 11.18, 8.58], [1.64, 9.46, 10.25], [1.64, 7.47, 10.84], [0.0, 10.78, 10.75], [-4.91, 5.47, 11.37], [0.0, 10.26, 12.88], [0.0, 8.27, 13.48], [-4.91, 4.98, 13.48], [0.0, 12.87, 14.07], [1.64, 11.08, 15.6], [1.64, 9.09, 16.19], [0.0, 12.38, 16.19], [1.64, 7.1, 16.79], [0.0, 11.89, 18.32], [0.0, 9.9, 18.91], [1.64, 6.61, 18.91], [0.0, 7.92, 19.51], [-4.91, 6.12, 21.03], [1.64, 10.72, 21.63], [0.0, 7.43, 21.63], [1.64, 8.73, 22.22], [0.0, 6.94, 23.75], [0.0, 11.53, 24.35], [1.64, 8.24, 24.35], [0.0, 9.55, 24.94], [1.64, 7.73, 26.45], [-4.92, 5.76, 27.02], [-0.01, 9.04, 27.02], [1.63, 10.34, 27.55], [0.01, 8.55, 29.13], [0.03, 6.52, 29.51], [1.7, 9.88, 29.63], [0.05, 10.83, 30.54], [3.27, 8.63, 7.48], [3.28, 6.66, 8.17], [-1.64, 3.17, 8.12], [-3.28, 4.59, 8.58], [-1.64, 2.88, 10.25], [4.92, 7.47, 10.84], [-3.28, 4.2, 10.75], [-1.64, 5.47, 11.37], [-3.28, 3.68, 12.88], [3.28, 8.27, 13.48], [-1.64, 4.98, 13.48], [-3.28, 6.29, 14.07], [-1.64, 4.49, 15.6], [-1.64, 2.51, 16.19], [-3.28, 5.8, 16.19], [4.91, 7.1, 16.79], [-3.28, 5.31, 18.32], [-3.28, 3.32, 18.91], [4.91, 6.61, 18.91], [3.28, 7.92, 19.51], [-1.64, 6.12, 21.03], [-1.64, 4.14, 21.63], [3.28, 7.43, 21.63], [-1.64, 2.15, 22.22], [3.28, 6.94, 23.75], [-3.28, 4.95, 24.35], [-1.64, 1.66, 24.35], [3.28, 9.55, 24.94], [4.93, 7.74, 26.46], [-1.65, 5.74, 27.02], [3.29, 9.03, 27.04], [-1.62, 3.75, 27.65], [3.29, 8.51, 29.17], [3.31, 6.45, 29.57], [-1.66, 3.36, 29.77], [-3.31, 4.56, 30.21], [5.8, 5.87, 42.85], [0.56, 9.82, 42.94], [1.21, 11.79, 40.99], [-1.41, 10.48, 40.99], [0.56, 9.82, 40.88], [1.21, 11.79, 38.88], [-1.4, 10.47, 38.88], [5.8, 5.87, 38.78], [0.56, 9.8, 36.74], [1.22, 11.79, 36.76], [-1.41, 10.47, 36.76], [5.8, 5.86, 34.72], [1.22, 11.8, 34.6], [-1.39, 10.46, 34.62], [0.51, 9.91, 32.55], [1.26, 11.81, 32.6], [-1.47, 10.41, 32.59], [-3.37, 4.56, 42.85], [4.49, 8.5, 42.94], [-1.41, 3.89, 40.99], [2.52, 9.16, 40.99], [4.49, 8.5, 40.88], [-1.41, 3.89, 38.88], [2.53, 9.16, 38.88], [-3.37, 4.55, 38.78], [4.49, 8.5, 36.74], [-1.41, 3.89, 36.75], [2.52, 9.15, 36.74], [-3.36, 4.55, 34.71], [-1.4, 3.89, 34.57], [2.52, 9.16, 34.56], [4.46, 8.46, 32.58], [-1.44, 3.86, 32.57], [2.49, 9.15, 32.52], [-2.06, 8.51, 42.85], [-0.75, 5.87, 42.94], [-0.1, 7.84, 40.99], [-2.72, 6.53, 40.99], [-0.75, 5.87, 40.88], [-0.1, 7.84, 38.88], [-2.71, 6.52, 38.88], [-2.06, 8.5, 38.78], [-0.75, 5.87, 36.74], [-0.1, 7.84, 36.74], [-2.71, 6.53, 36.74], [-2.06, 8.49, 34.7], [-0.1, 7.83, 34.52], [-2.71, 6.52, 34.55], [-0.68, 5.76, 32.46], [-0.1, 7.85, 32.51], [-2.66, 6.53, 32.53], [1.87, 7.19, 42.85], [3.18, 4.55, 42.94], [3.83, 6.53, 40.99], [1.21, 5.21, 40.99], [3.18, 4.56, 40.88], [3.83, 6.52, 38.88], [1.22, 5.21, 38.88], [1.87, 7.19, 38.78], [3.18, 4.55, 36.74], [3.83, 6.52, 36.75], [1.21, 5.21, 36.75], [1.87, 7.18, 34.71], [3.84, 6.53, 34.6], [1.18, 5.22, 34.61], [3.19, 4.57, 32.6], [3.85, 6.51, 32.55], [1.28, 5.24, 32.59], [0.56, 3.24, 42.85], [-4.69, 7.18, 42.94], [2.52, 2.58, 40.99], [-0.1, 1.26, 40.99], [-4.68, 7.19, 40.88], [2.52, 2.57, 38.88], [-0.09, 1.26, 38.88], [0.56, 3.24, 38.78], [-4.67, 7.19, 36.74], [2.53, 2.58, 36.74], [-0.09, 1.26, 36.75], [0.56, 3.23, 34.7], [2.52, 2.55, 34.56], [-0.09, 1.26, 34.56], [-4.64, 7.17, 32.56], [2.48, 2.59, 32.5], [-0.09, 1.25, 32.54]], "largest_force_eV_per_A": 0.04}, "notes_on_the_results": {"warnings": ["The Fermi level has reached r²SCAN's own conduction band, whose carriers hold it back, so the barriers are less sure. The edges are read just behind the relaxed atoms.", "A negative barrier's size isn't reliable, since the edges were corrected after the charge had settled, and the k-mesh misses the band's extremum. It means that there is little or no barrier, and that the other is about the gap."]}, "run_times": ["structure search with the learned potential PET-MAD and D3 (229 atoms): 314 s on 16 vCPUs (AMD EPYC).", "r²SCAN+rVV10 potentials and edges of a bulk crystal in our DFT code (4 atoms): 7 s on 16 vCPUs (Intel Xeon).", "HSE06 band edges of a bulk crystal in our DFT code (4 atoms): 6 s on 16 vCPUs (AMD EPYC).", "r²SCAN+rVV10 relaxation of a slab in our DFT code, 5 runs (85 to 229 atoms): 50 to 1,204 s each on 16 vCPUs (AMD EPYC, Intel Xeon).", "r²SCAN+rVV10 single point of a slab in our DFT code, 2 runs (229 atoms): 363 to 491 s each on 60 vCPUs (Intel Xeon).", "r²SCAN+rVV10 single point of a slab in our DFT code, 3 runs (85 to 144 atoms): 58 to 254 s each on 16 vCPUs (Intel Xeon)."]}